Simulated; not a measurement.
{"property": "capture of carriers at a defect's level", "host": "crystalline InGaZnO₄, with Ga and Zn ordered in rows", "formula": "InGaZnO4", "space_group": "P2/m", "defect": "Sn on a site of Ga next to a vacancy of Zn", "symbol": "Sn_Ga–v_Zn", "level": "(+1/0)", "method": "Every value is calculated by DFT, and not measured, in a plane-wave PAW program. The cell has 168 sites, on r²SCAN's lattice. Each charge's start came from a search of many sites, shapes and spins in r²SCAN and HSE06, on an earlier build. HSE06 relaxed those starts. To find two states that a downhill path joins, one charge's structure is then given the other charge and relaxed. There is no spin–orbit coupling, dispersion term, vibrational entropy or narrowing of the gap by vibrations.", "no_result_in_HSE06": "When the lowest Sn_Ga–v_Zn(+1) was given an electron, it relaxed to a state 2.39 eV above the lowest Sn_Ga–v_Zn(0). When the lowest Sn_Ga–v_Zn(0) was given a hole, it relaxed to a state 1.61 eV above the lowest Sn_Ga–v_Zn(+1). No two localised states with their level in the gap were obtained. So it has no curves, which doesn't show that the real defect lacks this level.", "run_times": ["HSE06 relaxation and search for lower electronic states in the DFT code, 4 runs (167 atoms): 25 to 52 s each on one H100."]}